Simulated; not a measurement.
{"formula": "BaPdGa3", "space_group": "Cmcm", "property": "orbital make-up of the electronic states", "method": {"name": "r²SCAN, with Löwdin's projections of the states", "program": "our DFT code", "known_error": "In our tests on 61 crystals, our DFT code and VASP agreed within 0.05 eV on a centre and 1 point on a share nine times in ten, but another choice of orbitals often changes a share by 10 to 60% of itself, and typically moves a centre by 0.1 eV, or by 0.3 for an early metal's d and 0.7 for a metal's p."}, "notes": ["Our DFT code projects the states on free atoms' orbitals, made orthogonal by Löwdin's method, and our own script averages over energy, so counts and shares are approximate.", "A shell's centre is the mean energy of the middle 80% of its filled states, over all its element's atoms, and its marks are the means around their 10% and 90% points. Its count includes its share of the bonds, so a formally empty shell has one too.", "Energies are from the Fermi level, and states are counted down to −12 eV, or −17 for Ba 5p, Ga 4s and Ga 4p. A shell may have gaps between its marks, so its centre is a mean and needn't be a level. Weight in a distant band can pull a mark far out, and the centre too.", "Densities of states are of both spins, and are converged to about 5%, except beside narrow peaks and in dips. Those at the Fermi level are averaged over about 0.1 eV, so beside a steep edge they take in its tail.", "The rest of the states lies in shells that aren't named, such as most elements' outer s, or in no orbital, as between the atoms. Most metals' empty p shells aren't projected on, so their neighbours' counts and shares take in part of that weight.", "The empty d shell of Ba is projected on for the shares, and not for the counts.", "The d shell of Ba is wide enough to take in part of the neighbours' states, so its weight at the Fermi level can be too high.", "These states are calculated without spin–orbit coupling, which would split Ba 5p."], "structure": {"cell": {"a": 6.555, "b": 10.714, "c": 6.175}, "sites": [["Ba", "4c", 0, 0.2373, 0.25], ["Pd", "4c", 0, 0.8968, 0.25], ["Ga", "4c", 0, 0.6512, 0.25], ["Ga", "8e", 0.2722, 0, 0]], "relaxed_in": "r²SCAN", "starting_structure": "a guess, made by putting other elements into another crystal's structure, and relaxing or resizing it with learned potentials"}, "values": {"filled_shells": {"Ba 5p": {"electrons_per_atom": 5.9, "centre_eV": -13.16, "lower_mark_eV": -13.3, "upper_mark_eV": -11.6}, "Pd 4d": {"electrons_per_atom": 9.3, "centre_eV": -3.04, "lower_mark_eV": -4.3, "upper_mark_eV": -2.0}, "Ga 4s": {"electrons_per_atom": 1.2, "centre_eV": -5.9, "lower_mark_eV": -9.0, "upper_mark_eV": -1.8}, "Ga 4p": {"electrons_per_atom": 2.2, "centre_eV": -2.74, "lower_mark_eV": -8.4, "upper_mark_eV": -0.4}}, "states_at_the_fermi_level_per_eV_per_atom": 0.34, "mean_states_per_eV_per_atom_in_ranges_from_the_fermi_level": {"−1.5 to 0 eV": 0.53, "−0.3 to 0 eV": 0.39, "0 to 0.3 eV": 0.32, "0 to 1.5 eV": 0.35}, "shares_at_the_fermi_level_percent": {"Ga 4p": 54, "Ba 5d": 21, "Pd 4d": 12, "Ga 4s": 7, "the rest": 6}, "states_at_the_fermi_level_per_eV_per_atom_of_its_element": {"Ba 5d": 0.36, "Pd 4d": 0.2, "Ga 4s": 0.042, "Ga 4p": 0.31}}, "ground_state": {"method": "r²SCAN", "program": "our DFT code", "energy_above_hull_meV_per_atom": 5, "magnetic_order": "none"}, "notes_on_the_results": {"notes": ["Within 1.5 eV of the Fermi level the density of states, per eV and atom and averaged over about 0.1 eV, is highest (0.70) at −0.65 eV. It stays above half of that from −1.98 to −0.03 eV, which reaches beyond those 1.5 eV. Within 1.5 eV of the Fermi level it is lowest (0.31) at the upper end of that range."]}, "run_times": {"this_property": ["Our DFT code, r²SCAN single point with density of states, 2 runs (10 atoms, 294 k-points, 1,584-point k-mesh for the density of states): 31 to 35 s each on 16 vCPUs (AMD EPYC).", "Of these, the runs added for the analysis of the shells (methods run: r²SCAN) used 8.3 vCPU-minutes.", "Of these, the runs added for the analysis of the Fermi level (methods run: r²SCAN) used 9.3 vCPU-minutes.", "A calculation may also rest on runs that weren't added for it."]}}